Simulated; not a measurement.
{"material": "P6/mmm LaCu₂(10-11) on Pmc2₁ AlInN₂(010) [wurtzite (10-10)]", "family": "metals on semiconductors and insulators", "design": {"substrate": "AlInN2", "film": "LaCu2", "fit": 1}, "method": "One abrupt interface between two stoichiometric slabs in vacuum, at 0 K, with the film strained to the substrate. Indices are on the axes of each space group's standard setting. Each crystal was relaxed beforehand in r²SCAN+rVV10 in VASP. The learned potential PET-MAD ranked its faces and endings, and with D3 chose the arrangement, and but for magnetic metals and some other magnets set the film's thinning and inner displacements and each slab's far face, which DFT holds as they are. r²SCAN+rVV10 in our DFT code (PAW, 480 eV, dipole correction) relaxed up to 6 Å on each side of the interface, and the same atoms of each slab alone, for up to three pairs of endings. The values are those of the pair with the highest work of separation less the cost of its two cuts, which is the potential's less what the bare slabs gain in DFT. Band edges are those of the unstrained bulk crystals in HSE06, plus any spin–orbit shift from r²SCAN in VASP, lined up by the atoms' potentials in each slab's middle, and followed to the interface along any field there.", "check_against_measurements": {"summary": "The barriers were compared with published measurements on 249 pairs, whatever face was measured and with a pair's two barriers related by its measured gap, and were 0.45 eV off for electrons and 0.53 for holes (root mean square), with the largest misses on wide gaps. Their differences between two substrates under one metal beat predicting none, though for electrons only narrowly without the gaps of over 5 eV, but those between two metals on one substrate didn't: they were 0.44 eV off against 0.38, though 70% of those measured at 0.2 eV or more had the right sign. The works were compared with those of 62 pairs, mostly from liquid drops on ceramics or glass and then raised by 28% (the median by which the solid metals' calculated surface energies exceed their liquids' measured surface tensions), and were 0.76 J/m² too high on average, most of all on nitrides, SiC and diamond, and their differences were worse than predicting none (1.04 against 0.54 J/m²). The dipole is unchecked. Where two metals' barriers were calculated to differ by 0.65 eV or more, the measured difference was typically a third of that, so a ranking of metals is the calculation's, and may not hold in real contacts. The 25 electron barriers that were calculated at 0.6 eV or less, with 1.5 eV or more for holes, were 0.5 eV too low on average. About a fifth of the library was added after this comparison: most of its magnets, ordered alloys and semimetals, every crystal of over 24 atoms, and those with Pr, Nd or a noble gas. Eleven electron barriers with those metals, seven of them Cr's, were then 0.77 eV off, or 0.43 without Cr on BN, which was 2.2 eV too low. Three more were stopped unfinished.", "properties": {"electron barrier": {"bar": "missed, with an error in a change of substrate of 0.63 eV, against a bar of 0.40 and 1.31 for predicting no change", "least_change_taken_as_resolved": "0.65 eV"}, "hole barrier": {"bar": "missed, with an error in a change of substrate of 0.80 eV, against a bar of 0.40 and 1.71 for predicting no change", "least_change_taken_as_resolved": "0.8 eV"}}, "failed": {"a barrier's change between two metals on one substrate": "an error of 0.44 eV, against a bar of 0.40 and 0.38 for predicting no change", "work of separation": "an error in a change of 1.04 J/m², against a bar of 0.45 and 0.54 for predicting no change"}}, "known_limit": "Against measurements of liquid metals on crystals with a gap, this method's works of separation did worse than predicting no change. They are those of ideal, clean faces, and can be many times the measured ones, above all on diamond, SiC and nitrides.", "warnings": ["Under this face, AlInN₂'s ordered cell has planes with unlike shares of In and Al, where a random alloy's are alike. So its bare levels and the values belong to this ordering and ending, and needn't be the alloy's.", "AlInN₂ is a small ordered cell, which stands for a crystal whose mixed atoms are usually disordered. Its gap and band edges may differ from a random one's by a few tenths of an eV.", "Nothing tests how far the two crystals would react in time, or whether this interface could be grown. Other faces, endings or oxygen contents can give very different values."], "caution": "Some of these results are doubtful; see the notes after them.", "substrate": {"formula": "AlInN2", "space_group": "Pmc2_1", "lattice_lengths_A": [3.288, 5.762, 5.368], "face": "(010)", "cells_in_the_ending": 1, "outer_planes_before_relaxing": "InN, AlN at 1.0 Å, AlN at 2.7 Å", "on_the_relaxed_bare_face": "each element's outermost atom lies at a depth of 0.0 Å for N, 0.1 Å for In and 0.8 Å for Al", "hse06_gap_eV": 2.51, "r2scan_rvv10_gap_without_spin_orbit_coupling_eV": 1.75, "spin_orbit_coupling_included": true, "bare_ionisation_energy_eV": 6.04, "bare_electron_affinity_eV": 3.53}, "film": {"formula": "LaCu2", "space_group": "P6/mmm", "lattice_lengths_A": [4.283, 4.283, 3.848], "face": "(10-11)", "cells_in_the_ending": 1, "outer_planes_before_relaxing": "Cu, La at 0.4 Å, Cu at 0.9 Å, Cu at 2.7 Å", "on_the_relaxed_bare_face": "each element's outermost atom lies at a depth of 0.0 Å for Cu and 0.1 Å for La", "note": "The lattice lengths are the unstrained crystal's, and the bare levels the strained film's.", "bare_work_function_eV": 3.03}, "fit": "3 cells of LaCu₂(10-11) on 4 of AlInN₂(010), with [1-10-1] along [20-1], in 70.6 Å² and 173 atoms; the film is strained by +2.4% and +0.4% in the plane and −1.8% along its normal", "values": {"electron_barrier_eV": 0.62, "hole_barrier_eV": 1.89, "work_of_separation_J_per_m2": 2.84, "shortest_distance_across_A": 2.26, "interface_dipole_eV": -1.11}, "standard_errors": {}, "definitions": {"electron_barrier_eV": "The substrate's conduction edge less the Fermi level.", "hole_barrier_eV": "The Fermi level less the substrate's valence edge.", "work_of_separation_J_per_m2": "The energy to part the interface into two relaxed slabs, with the film still strained.", "shortest_distance_across_A": "The shortest distance between an atom of the substrate and one of the film.", "interface_dipole_eV": "How far joining raises the film's levels against the substrate's, from where a common vacuum level puts them."}, "search": ["the learned potential PET-MAD, with D3's dispersion, relaxed 32 placings, and has a work of separation of 2.91 J/m² for this one", "AlInN₂ ends, before relaxing and in one cell of its face, in InN, AlN at 1.0 Å, AlN at 2.7 Å", "LaCu₂ ends, before relaxing and in one cell of its face, in Cu, La at 0.4 Å, Cu at 0.9 Å, Cu at 2.7 Å", "AlInN₂'s indices are on its ordered cell's axes, and its (010) is the (10-10) face of its parent wurtzite"], "other_endings": [], "bonding": "shortest distance across 2.26 Å (La–N, the film's atom first); contacts within 1.17 times their covalent radii and 0.7 Å of both atoms' shortest: La–N 5.7 per nm² at 2.26–2.62 Å, Cu–In 9.9 per nm² at 2.64–3.07 Å, La–Al 1.4 per nm² at 2.95 Å", "structure": {"cell_A": [[6.576, 5.368, 0.0], [-6.576, 5.368, 0.0], [0.0, 0.0, 48.0]], "symbols": "In N Al N N Al N In In N Al N N Al N In In N Al N N Al N In In N Al N N Al N In In N Al N N Al N In In N Al N N Al N In In N Al N N Al N In In N Al N N Al N In In N Al N N Al N In In N Al N N Al N In In N Al N N Al N In In N Al N N Al N In In N Al N N Al N In In N Al N N Al N In In N Al N N Al N In In N Al N N Al N In Cu La Cu Cu La Cu Cu La Cu Cu La Cu Cu La Cu Cu La Cu Cu La Cu Cu La Cu Cu La Cu Cu La Cu Cu La Cu Cu La Cu Cu La Cu Cu La Cu Cu La Cu", "substrate_atoms": 128, "positions_from_the_learned_potential_A": [[3.29, 5.17, 7.33], [3.29, 3.13, 7.17], [-1.64, 8.03, 7.95], [-1.65, 6.15, 8.19], [-1.65, 8.84, 9.72], [4.93, 5.35, 9.93], [-3.29, 5.88, 10.75], [3.29, 2.69, 10.81], [3.29, 5.36, 12.84], [3.29, 3.18, 12.92], [-1.64, 8.04, 13.78], [-1.64, 6.16, 13.94], [-1.64, 8.85, 15.48], [4.93, 5.36, 15.63], [-3.29, 5.87, 16.5], [-3.29, 8.05, 16.58], [3.29, 5.36, 18.6], [3.29, 3.18, 18.68], [-1.64, 8.04, 19.55], [-1.64, 6.16, 19.7], [-1.64, 8.85, 21.24], [4.93, 5.36, 21.39], [-3.29, 5.87, 22.26], [-3.29, 8.05, 22.34], [3.29, 5.37, 24.35], [3.29, 3.2, 24.44], [-1.65, 8.04, 25.31], [-1.66, 6.16, 25.4], [-1.66, 8.84, 27.04], [4.97, 5.37, 27.12], [-3.31, 5.79, 28.08], [-3.29, 8.02, 28.22], [-0.0, 5.17, 7.33], [-0.0, 3.13, 7.17], [1.64, 2.66, 7.95], [-4.93, 6.15, 8.19], [1.64, 3.48, 9.72], [1.64, 5.35, 9.93], [-0.0, 0.51, 10.75], [-0.0, 2.69, 10.81], [-0.0, 5.36, 12.84], [0.0, 3.18, 12.92], [1.64, 2.67, 13.78], [-4.93, 6.16, 13.94], [1.64, 3.48, 15.48], [1.64, 5.36, 15.63], [0.0, 0.5, 16.5], [-0.0, 2.68, 16.58], [-0.0, 5.36, 18.6], [0.0, 3.18, 18.68], [1.64, 2.67, 19.55], [-4.93, 6.16, 19.7], [1.64, 3.48, 21.24], [1.64, 5.36, 21.39], [0.0, 0.5, 22.26], [-0.0, 2.68, 22.34], [0.0, 5.36, 24.34], [-0.0, 3.19, 24.45], [1.65, 2.68, 25.3], [-4.92, 6.17, 25.38], [1.67, 3.47, 27.03], [1.64, 5.37, 27.15], [0.06, 0.46, 28.03], [0.03, 2.71, 28.19], [-0.0, 10.54, 7.33], [-0.0, 8.5, 7.17], [1.64, 8.03, 7.95], [1.64, 6.15, 8.19], [1.64, 8.84, 9.72], [-4.93, 5.35, 9.93], [-0.0, 5.88, 10.75], [-0.0, 8.06, 10.81], [0.0, 10.73, 12.84], [-0.0, 8.55, 12.92], [1.64, 8.04, 13.78], [1.64, 6.16, 13.94], [1.64, 8.85, 15.48], [-4.93, 5.36, 15.63], [0.0, 5.87, 16.5], [-0.0, 8.05, 16.58], [0.0, 10.73, 18.6], [-0.0, 8.55, 18.68], [1.64, 8.04, 19.55], [1.64, 6.16, 19.7], [1.64, 8.85, 21.24], [-4.93, 5.36, 21.39], [0.0, 5.87, 22.26], [-0.0, 8.05, 22.34], [-0.0, 10.72, 24.33], [0.0, 8.55, 24.45], [1.65, 8.02, 25.32], [1.64, 6.14, 25.45], [1.65, 8.83, 27.02], [-4.9, 5.34, 27.02], [-0.05, 5.87, 27.99], [-0.01, 8.14, 28.22], [-3.29, 5.17, 7.33], [-3.29, 3.13, 7.17], [-1.64, 2.66, 7.95], [4.93, 6.15, 8.19], [-1.65, 3.48, 9.72], [-1.64, 5.35, 9.93], [3.29, 5.88, 10.75], [-3.29, 2.69, 10.81], [-3.29, 5.36, 12.84], [-3.29, 3.18, 12.92], [-1.64, 2.67, 13.78], [4.93, 6.16, 13.94], [-1.64, 3.48, 15.48], [-1.64, 5.36, 15.63], [3.29, 5.87, 16.5], [3.29, 8.05, 16.58], [-3.29, 5.36, 18.6], [-3.29, 3.18, 18.68], [-1.64, 2.67, 19.55], [4.93, 6.16, 19.7], [-1.64, 3.48, 21.24], [-1.64, 5.36, 21.39], [3.29, 5.87, 22.26], [3.29, 8.05, 22.34], [-3.28, 5.34, 24.31], [-3.28, 3.17, 24.45], [-1.64, 2.66, 25.32], [4.95, 6.14, 25.43], [-1.64, 3.46, 27.04], [-1.69, 5.35, 27.06], [3.31, 5.91, 28.0], [-3.29, 2.81, 28.29], [1.36, 3.97, 40.83], [-0.83, 6.16, 40.7], [-0.83, 3.04, 40.23], [-0.82, 1.04, 38.67], [1.37, 3.33, 38.04], [-0.82, 5.56, 37.76], [-0.82, 3.84, 35.95], [1.37, 6.1, 35.52], [1.37, 2.99, 35.09], [1.45, 1.51, 32.89], [-0.75, 3.68, 33.14], [1.32, 5.84, 32.2], [1.35, 3.37, 30.91], [3.61, 5.46, 30.19], [-0.81, 2.27, 30.7], [-0.83, 9.34, 40.83], [3.56, 6.16, 40.7], [3.56, 3.04, 40.23], [-3.01, 6.41, 38.67], [-0.82, 8.7, 38.04], [3.57, 5.56, 37.76], [3.56, 3.84, 35.95], [-0.82, 0.73, 35.52], [-0.82, 8.36, 35.09], [-0.94, 6.87, 32.95], [3.53, 3.82, 33.17], [5.83, 5.75, 32.29], [-0.82, 8.65, 30.97], [-5.13, 5.52, 29.96], [-3.06, 7.61, 30.92], [-3.02, 3.97, 40.83], [-5.21, 6.16, 40.7], [1.36, 8.41, 40.23], [1.37, 6.41, 38.67], [-3.01, 3.33, 38.04], [-5.2, 5.56, 37.76], [1.37, 9.21, 35.95], [-3.01, 6.1, 35.52], [-3.01, 2.99, 35.09], [3.61, 6.88, 33.01], [1.33, 8.96, 33.12], [-3.05, 5.59, 32.36], [-3.02, 3.24, 31.04], [-0.99, 5.5, 30.05], [1.37, 7.68, 30.52]], "relaxed_positions_A": [[3.29, 5.17, 7.33], [3.29, 3.13, 7.17], [-1.64, 8.03, 7.95], [-1.65, 6.15, 8.19], [-1.65, 8.84, 9.72], [4.93, 5.35, 9.93], [-3.29, 5.88, 10.75], [3.29, 2.69, 10.81], [3.29, 5.36, 12.84], [3.29, 3.18, 12.92], [-1.64, 8.04, 13.78], [-1.64, 6.16, 13.94], [-1.64, 8.85, 15.48], [4.93, 5.36, 15.63], [-3.29, 5.87, 16.5], [-3.29, 8.05, 16.58], [3.29, 5.36, 18.6], [3.29, 3.18, 18.68], [-1.64, 8.04, 19.55], [-1.64, 6.16, 19.7], [-1.64, 8.85, 21.24], [4.93, 5.36, 21.39], [-3.29, 5.87, 22.26], [-3.29, 8.05, 22.34], [3.29, 5.37, 24.37], [3.29, 3.19, 24.44], [-1.65, 8.04, 25.33], [-1.66, 6.16, 25.42], [-1.66, 8.84, 27.04], [4.97, 5.37, 27.15], [-3.32, 5.81, 28.07], [-3.3, 8.04, 28.23], [-0.0, 5.17, 7.33], [-0.0, 3.13, 7.17], [1.64, 2.66, 7.95], [-4.93, 6.15, 8.19], [1.64, 3.48, 9.72], [1.64, 5.35, 9.93], [-0.0, 0.51, 10.75], [-0.0, 2.69, 10.81], [0.0, 5.36, 12.84], [0.0, 3.18, 12.92], [1.64, 2.67, 13.78], [-4.93, 6.16, 13.94], [1.64, 3.48, 15.48], [1.64, 5.36, 15.63], [0.0, 0.5, 16.5], [0.0, 2.68, 16.58], [0.0, 5.36, 18.6], [0.0, 3.18, 18.68], [1.64, 2.67, 19.55], [-4.93, 6.16, 19.7], [1.64, 3.48, 21.24], [1.64, 5.36, 21.39], [0.0, 0.5, 22.26], [0.0, 2.68, 22.34], [0.0, 5.36, 24.36], [-0.01, 3.19, 24.45], [1.65, 2.69, 25.31], [-4.92, 6.17, 25.38], [1.67, 3.48, 27.02], [1.64, 5.37, 27.17], [0.07, 0.48, 28.02], [0.03, 2.73, 28.19], [-0.0, 10.54, 7.33], [-0.0, 8.5, 7.17], [1.64, 8.03, 7.95], [1.64, 6.15, 8.19], [1.64, 8.84, 9.72], [-4.93, 5.35, 9.93], [-0.0, 5.88, 10.75], [-0.0, 8.06, 10.81], [0.0, 10.73, 12.84], [0.0, 8.55, 12.92], [1.64, 8.04, 13.78], [1.64, 6.16, 13.94], [1.64, 8.85, 15.48], [-4.93, 5.36, 15.63], [0.0, 5.87, 16.5], [0.0, 8.05, 16.58], [0.0, 10.73, 18.6], [0.0, 8.55, 18.68], [1.64, 8.04, 19.55], [1.64, 6.16, 19.7], [1.64, 8.85, 21.24], [-4.93, 5.36, 21.39], [0.0, 5.87, 22.26], [0.0, 8.05, 22.34], [-0.01, 10.72, 24.34], [0.0, 8.54, 24.46], [1.65, 8.02, 25.33], [1.64, 6.15, 25.46], [1.66, 8.84, 27.02], [-4.9, 5.35, 27.02], [-0.06, 5.88, 28.01], [-0.0, 8.15, 28.22], [-3.29, 5.17, 7.33], [-3.29, 3.13, 7.17], [-1.64, 2.66, 7.95], [4.93, 6.15, 8.19], [-1.65, 3.48, 9.72], [-1.64, 5.35, 9.93], [3.29, 5.88, 10.75], [-3.29, 2.69, 10.81], [-3.29, 5.36, 12.84], [-3.29, 3.18, 12.92], [-1.64, 2.67, 13.78], [4.93, 6.16, 13.94], [-1.64, 3.48, 15.48], [-1.64, 5.36, 15.63], [3.29, 5.87, 16.5], [3.29, 8.05, 16.58], [-3.29, 5.36, 18.6], [-3.29, 3.18, 18.68], [-1.64, 2.67, 19.55], [4.93, 6.16, 19.7], [-1.64, 3.48, 21.24], [-1.64, 5.36, 21.39], [3.29, 5.87, 22.26], [3.29, 8.05, 22.34], [-3.28, 5.34, 24.32], [-3.29, 3.17, 24.45], [-1.64, 2.66, 25.33], [4.94, 6.15, 25.45], [-1.65, 3.47, 27.04], [-1.7, 5.36, 27.09], [3.31, 5.9, 28.03], [-3.29, 2.81, 28.3], [1.36, 3.82, 40.94], [-0.83, 6.01, 40.81], [-0.83, 2.89, 40.34], [-0.82, 0.89, 38.78], [1.37, 3.18, 38.15], [-0.82, 5.41, 37.87], [-0.82, 3.69, 36.06], [1.37, 5.95, 35.63], [1.37, 2.84, 35.2], [1.48, 1.48, 32.95], [-0.7, 3.59, 33.22], [1.31, 5.91, 32.28], [1.36, 3.34, 30.9], [3.57, 5.51, 30.24], [-0.83, 2.31, 30.65], [-0.83, 9.19, 40.94], [3.55, 6.01, 40.81], [3.55, 2.89, 40.34], [-3.01, 6.26, 38.78], [-0.82, 8.55, 38.15], [3.56, 5.41, 37.87], [3.56, 3.69, 36.06], [-0.83, 0.58, 35.63], [-0.82, 8.21, 35.2], [-0.96, 6.84, 33.01], [3.54, 3.78, 33.27], [5.83, 5.83, 32.35], [-0.82, 8.65, 31.01], [-5.13, 5.57, 29.95], [-3.05, 7.61, 30.95], [-3.02, 3.82, 40.94], [-5.21, 6.01, 40.81], [1.36, 8.25, 40.34], [1.37, 6.26, 38.78], [-3.02, 3.18, 38.15], [-5.21, 5.41, 37.87], [1.37, 9.06, 36.06], [-3.02, 5.95, 35.63], [-3.02, 2.84, 35.2], [3.58, 6.85, 33.1], [1.28, 8.91, 33.19], [-3.04, 5.57, 32.4], [-3.03, 3.25, 31.11], [-0.92, 5.54, 30.1], [1.39, 7.75, 30.47]], "largest_force_eV_per_A": 0.035}, "notes_on_the_results": {"warnings": ["The joined cell has rearranged, moving an atom of Cu in LaCu₂ by 1.3 Å, and another search could end elsewhere."]}, "run_times": ["structure search with the learned potential PET-MAD and D3 (173 atoms): 262 s on 16 vCPUs (Intel Xeon).", "r²SCAN+rVV10 potentials and edges of a bulk crystal in our DFT code (8 atoms): 5 s on 16 vCPUs (AMD EPYC).", "HSE06 band edges of a bulk crystal in our DFT code (8 atoms): 9 s on 16 vCPUs (AMD EPYC).", "r²SCAN+rVV10 relaxation of a slab in our DFT code, 3 runs (45 to 173 atoms): 81 to 350 s each on 16 vCPUs (AMD EPYC).", "r²SCAN+rVV10 single point of a slab in our DFT code, 3 runs (45 to 173 atoms): 48 to 605 s each on 16 vCPUs (AMD EPYC)."]}